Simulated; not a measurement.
{"material": "P-42₁c Pd₄S(001) on Pbca HfO₂(010)", "family": "metals on semiconductors and insulators", "design": {"substrate": "HfO2 Pbca", "film": "Pd4S", "fit": 1}, "method": "One abrupt interface between two stoichiometric slabs in vacuum, at 0 K, with the film strained to the substrate. Indices are on the axes of each space group's standard setting. Each crystal was relaxed beforehand in r²SCAN+rVV10 in VASP. The learned potential PET-MAD ranked its faces and endings, and with D3 chose the arrangement, and but for magnetic metals and some other magnets set the film's thinning and inner displacements and each slab's far face, which DFT holds as they are. r²SCAN+rVV10 in our DFT code (PAW, 480 eV, dipole correction) relaxed up to 6 Å on each side of the interface, and the same atoms of each slab alone, for up to three pairs of endings. The values are those of the pair with the highest work of separation less the cost of its two cuts, which is the potential's less what the bare slabs gain in DFT. Band edges are those of the unstrained bulk crystals in HSE06, plus any spin–orbit shift from r²SCAN in VASP, lined up by the atoms' potentials in each slab's middle, and followed to the interface along any field there.", "check_against_measurements": {"summary": "The barriers were compared with published measurements on 249 pairs, whatever face was measured and with a pair's two barriers related by its measured gap, and were 0.45 eV off for electrons and 0.53 for holes (root mean square), with the largest misses on wide gaps. Their differences between two substrates under one metal beat predicting none, though for electrons only narrowly without the gaps of over 5 eV, but those between two metals on one substrate didn't: they were 0.44 eV off against 0.38, though 70% of those measured at 0.2 eV or more had the right sign. The works were compared with those of 62 pairs, mostly from liquid drops on ceramics or glass and then raised by 28% (the median by which the solid metals' calculated surface energies exceed their liquids' measured surface tensions), and were 0.76 J/m² too high on average, most of all on nitrides, SiC and diamond, and their differences were worse than predicting none (1.04 against 0.54 J/m²). The dipole is unchecked. Where two metals' barriers were calculated to differ by 0.65 eV or more, the measured difference was typically a third of that, so a ranking of metals is the calculation's, and may not hold in real contacts. The 25 electron barriers that were calculated at 0.6 eV or less, with 1.5 eV or more for holes, were 0.5 eV too low on average. About a fifth of the library was added after this comparison: most of its magnets, ordered alloys and semimetals, every crystal of over 24 atoms, and those with Pr, Nd or a noble gas. Eleven electron barriers with those metals, seven of them Cr's, were then 0.77 eV off, or 0.43 without Cr on BN, which was 2.2 eV too low. Three more were stopped unfinished.", "properties": {"electron barrier": {"bar": "missed, with an error in a change of substrate of 0.63 eV, against a bar of 0.40 and 1.31 for predicting no change", "least_change_taken_as_resolved": "0.65 eV"}, "hole barrier": {"bar": "missed, with an error in a change of substrate of 0.80 eV, against a bar of 0.40 and 1.71 for predicting no change", "least_change_taken_as_resolved": "0.8 eV"}}, "failed": {"a barrier's change between two metals on one substrate": "an error of 0.44 eV, against a bar of 0.40 and 0.38 for predicting no change", "work of separation": "an error in a change of 1.04 J/m², against a bar of 0.45 and 0.54 for predicting no change"}}, "known_limit": "Against measurements of liquid metals on crystals with a gap, this method's works of separation did worse than predicting no change. They are those of ideal, clean faces, and can be many times the measured ones, above all on diamond, SiC and nitrides.", "warnings": ["Nothing tests how far the two crystals would react in time, or whether this interface could be grown. Other faces, endings or oxygen contents can give very different values."], "substrate": {"formula": "HfO2", "space_group": "Pbca", "lattice_lengths_A": [5.037, 9.968, 5.214], "face": "(010)", "cells_in_the_ending": 1, "outer_planes_before_relaxing": "O₂, Hf₂ at 0.9 Å, O₂ at 1.8 Å, O₂ at 2.3 Å", "on_the_relaxed_bare_face": "each element's outermost atom lies at a depth of 0.0 Å for O and 1.0 Å for Hf", "hse06_gap_eV": 6.01, "r2scan_rvv10_gap_without_spin_orbit_coupling_eV": 4.88, "spin_orbit_coupling_included": true, "bare_ionisation_energy_eV": 8.65, "bare_electron_affinity_eV": 2.64}, "film": {"formula": "Pd4S", "space_group": "P-42_1c", "lattice_lengths_A": [5.136, 5.136, 5.599], "face": "(001)", "cells_in_the_ending": 1, "outer_planes_before_relaxing": "Pd₂, Pd₂ at 1.0 Å, S at 1.9 Å, Pd₂ at 2.8 Å", "on_the_relaxed_bare_face": "each element's outermost atom lies at a depth of 0.0 Å for Pd and 1.6 Å for S", "note": "The lattice lengths are the unstrained crystal's, and the bare levels the strained film's.", "bare_work_function_eV": 4.72}, "fit": "1 cell of Pd₄S(001) on 1 of HfO₂(010), with [100] along [100], in 26.3 Å² and 73 atoms; the film is strained by +1.5% and −1.9% in the plane and +0.6% along its normal", "values": {"electron_barrier_eV": 2.14, "hole_barrier_eV": 3.87, "work_of_separation_J_per_m2": 1.67, "shortest_distance_across_A": 2.05, "interface_dipole_eV": -0.06}, "standard_errors": {}, "definitions": {"electron_barrier_eV": "The substrate's conduction edge less the Fermi level.", "hole_barrier_eV": "The Fermi level less the substrate's valence edge.", "work_of_separation_J_per_m2": "The energy to part the interface into two relaxed slabs, with the film still strained.", "shortest_distance_across_A": "The shortest distance between an atom of the substrate and one of the film.", "interface_dipole_eV": "How far joining raises the film's levels against the substrate's, from where a common vacuum level puts them."}, "search": ["the learned potential PET-MAD, with D3's dispersion, relaxed 30 placings of 3 pairs of endings, and has a work of separation of 1.73 J/m² for this one", "HfO₂ ends, before relaxing and in one cell of its face, in O₂, Hf₂ at 0.9 Å, O₂ at 1.8 Å, O₂ at 2.3 Å", "Pd₄S ends, before relaxing and in one cell of its face, in Pd₂, Pd₂ at 1.0 Å, S at 1.9 Å, Pd₂ at 2.8 Å"], "other_endings": ["in the same DFT with Pd₄S ending in Pd₂, S at 0.9 Å, Pd₂ at 1.8 Å, Pd₂ at 2.8 Å, which ranks 0.13 J/m² behind: electron barrier 2.08 eV, hole barrier 3.93 eV, dipole +0.24 eV and work of separation 1.65 J/m², with a bare work function of 4.96 eV for Pd₄S and Pd–O nearest across (its joined cell's furthest atom, of Pd, moved 1.31 Å; less sure, for a rearranged joined cell)", "in the same DFT with Pd₄S ending in S, Pd₂ at 0.9 Å, Pd₂ at 1.9 Å, S at 2.8 Å, which ranks 0.47 J/m² behind: electron barrier 2.47 eV, hole barrier 3.54 eV, dipole +0.21 eV and work of separation 1.18 J/m², with a bare work function of 5.32 eV for Pd₄S and Pd–O nearest across (its joined cell's furthest atom, of O, moved 0.29 Å)"], "bonding": "shortest distance across 2.05 Å (Pd–O, the film's atom first); contacts within 1.17 times their covalent radii and 0.7 Å of both atoms' shortest: Pd–O 7.6 per nm² at 2.05–2.07 Å, Pd–Hf 3.8 per nm² at 3.61 Å", "structure": {"cell_A": [[5.037, 0.0, 0.0], [0.0, 5.214, 0.0], [0.0, 0.0, 48.0]], "symbols": "O O Hf Hf O O O O Hf Hf O O O O Hf Hf O O O O Hf Hf O O O O Hf Hf O O O O Hf Hf O O O O Hf Hf O O O O Hf Hf O O S Pd Pd Pd Pd S Pd Pd Pd Pd S Pd Pd Pd Pd S Pd Pd Pd Pd S Pd Pd Pd Pd", "substrate_atoms": 48, "positions_from_the_learned_potential_A": [[4.57, 4.41, 7.11], [2.06, 3.42, 7.1], [3.69, 2.94, 8.11], [1.17, 4.88, 8.11], [2.49, 1.2, 8.92], [5.0, 1.41, 8.92], [2.56, 3.92, 9.53], [0.04, 3.9, 9.53], [1.27, 2.38, 10.37], [3.79, 0.23, 10.37], [0.63, 0.66, 11.31], [3.15, 1.95, 11.31], [3.17, 4.57, 12.12], [0.65, 3.25, 12.12], [3.81, 2.79, 13.07], [1.29, 5.03, 13.07], [5.02, 1.24, 13.98], [2.51, 1.36, 13.98], [0.01, 3.97, 14.45], [2.53, 3.85, 14.45], [1.23, 2.42, 15.36], [3.75, 0.18, 15.36], [1.86, 0.64, 16.3], [4.37, 1.96, 16.3], [4.37, 4.57, 17.12], [1.86, 3.25, 17.12], [3.75, 2.79, 18.05], [1.23, 5.03, 18.05], [2.53, 1.24, 18.96], [0.01, 1.36, 18.96], [2.51, 3.97, 19.43], [5.02, 3.85, 19.43], [1.29, 2.42, 20.35], [3.81, 0.18, 20.35], [0.64, 0.66, 21.31], [3.16, 1.95, 21.32], [3.16, 4.56, 22.12], [0.64, 3.27, 22.12], [3.8, 2.81, 23.03], [1.29, 5.01, 23.04], [0.05, 1.29, 23.94], [2.57, 1.31, 23.94], [5.02, 4.01, 24.49], [2.5, 3.8, 24.48], [1.19, 2.35, 25.32], [3.71, 0.25, 25.33], [1.92, 0.72, 26.21], [4.48, 1.86, 26.25], [3.03, 3.9, 40.9], [1.24, 2.75, 40.08], [4.82, 5.06, 40.08], [2.25, 0.15, 39.23], [3.81, 2.45, 39.23], [0.51, 1.31, 38.18], [4.35, 4.65, 37.36], [1.72, 3.17, 37.36], [4.22, 2.06, 36.33], [1.86, 0.55, 36.33], [3.04, 3.91, 35.49], [1.28, 2.71, 34.58], [4.8, 5.12, 34.58], [2.29, 0.11, 33.53], [3.8, 2.5, 33.53], [0.52, 1.31, 32.63], [4.36, 4.68, 31.77], [1.69, 3.17, 31.79], [4.2, 2.07, 30.75], [1.84, 0.56, 30.77], [3.05, 3.91, 29.76], [1.21, 2.67, 28.98], [4.85, 0.01, 28.98], [2.3, 0.02, 28.08], [3.78, 2.75, 27.97]], "relaxed_positions_A": [[4.57, 4.41, 7.11], [2.06, 3.42, 7.1], [3.69, 2.94, 8.11], [1.17, 4.88, 8.11], [2.49, 1.2, 8.92], [5.0, 1.41, 8.92], [2.56, 3.92, 9.53], [0.04, 3.9, 9.53], [1.27, 2.38, 10.37], [3.79, 0.23, 10.37], [0.63, 0.66, 11.31], [3.15, 1.95, 11.31], [3.17, 4.57, 12.12], [0.65, 3.25, 12.12], [3.81, 2.79, 13.07], [1.29, 5.03, 13.07], [5.02, 1.24, 13.98], [2.51, 1.36, 13.98], [0.01, 3.97, 14.45], [2.53, 3.85, 14.45], [1.23, 2.42, 15.36], [3.75, 0.18, 15.36], [1.86, 0.64, 16.3], [4.37, 1.96, 16.3], [4.37, 4.57, 17.12], [1.86, 3.25, 17.12], [3.75, 2.79, 18.05], [1.23, 5.03, 18.05], [2.53, 1.24, 18.96], [0.01, 1.36, 18.96], [2.51, 3.97, 19.43], [5.02, 3.85, 19.43], [1.29, 2.42, 20.35], [3.81, 0.18, 20.35], [0.66, 0.64, 21.28], [3.18, 1.96, 21.28], [3.17, 4.56, 22.1], [0.65, 3.26, 22.1], [3.8, 2.81, 23.04], [1.29, 5.01, 23.04], [0.05, 1.29, 23.9], [2.57, 1.31, 23.9], [5.01, 4.02, 24.46], [2.5, 3.8, 24.45], [1.19, 2.35, 25.32], [3.7, 0.24, 25.33], [1.86, 0.68, 26.14], [4.43, 1.9, 26.17], [3.05, 3.91, 40.87], [1.27, 2.76, 40.05], [4.84, 5.07, 40.05], [2.27, 0.16, 39.2], [3.83, 2.46, 39.2], [0.53, 1.32, 38.15], [4.37, 4.66, 37.33], [1.74, 3.18, 37.33], [4.24, 2.07, 36.3], [1.88, 0.56, 36.3], [3.06, 3.92, 35.46], [1.3, 2.72, 34.55], [4.82, 5.13, 34.55], [2.31, 0.12, 33.5], [3.82, 2.51, 33.5], [0.55, 1.32, 32.58], [4.39, 4.69, 31.76], [1.74, 3.17, 31.75], [4.25, 2.09, 30.72], [1.87, 0.57, 30.73], [3.07, 3.92, 29.75], [1.26, 2.63, 28.92], [4.86, 0.03, 28.96], [2.33, -0.02, 28.01], [3.8, 2.74, 27.95]], "largest_force_eV_per_A": 0.048}, "run_times": ["structure search with the learned potential PET-MAD and D3 (73 atoms): 215 s on 16 vCPUs (AMD EPYC).", "r²SCAN+rVV10 potentials and edges of a bulk crystal in our DFT code (24 atoms): 12 s on 16 vCPUs (Intel Xeon).", "HSE06 band edges of a bulk crystal in our DFT code (24 atoms): 25 s on 60 vCPUs (AMD EPYC).", "r²SCAN+rVV10 relaxation of a slab in our DFT code, 7 runs (25 to 73 atoms): 46 to 309 s each on 16 vCPUs (AMD EPYC).", "r²SCAN+rVV10 single point of a slab in our DFT code, 7 runs (25 to 73 atoms): 20 to 198 s each on 16 vCPUs (AMD EPYC, Intel Xeon)."]}